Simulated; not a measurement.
{"series": "Wet etching by H₃O⁺ (hydrolysis), with 3 further water molecules: B⁻–F, with OH or F on the centre", "what_changes": "the number of F groups on the centre", "about": "These values are gathered from the members' own records, and the series may have further members that aren't given here. A pair of members is compared in the methods that have both. The methods disagree on it if two put it in opposite orders, each by more than any stated margin, and it's otherwise too close to tell if one is within that margin. Signs are counted likewise. A percentage is null where the mean size is within the margin. Agreement between methods doesn't show that they're right.", "quantities": [{"quantity": "the free-energy barrier at 25 °C, in kJ/mol, as the largest rise from the separate reactants, their complex or an intermediate", "methods_and_checks": ["Each cluster is a free molecule, whose name gives the bond that breaks after a dash, or as atoms 1 and 2 of its SMILES, and one step's rate isn't a film's etch rate. The functionals' values are def2-TZVPD single points by PySCF 2.15.1, in SMD water unless another continuum is named, on B3LYP-D4's structures, which a learned potential proposed, and with B3LYP-D4's vibrations. Any CCSD(T) is Psi4 1.11's DLPNO, with MP2's correction to the basis limit and ωB97M-V's solvation. The separate reactants are the cluster alone, and the etchant with its waters, each at 1 mol/L but for water, which is pure. Every method's barrier is along the path whose top is the lowest found by ωB97M-V, though it may start from a minimum beside that path, and every method's highest free energy is on that same path, which needn't be the lowest by the other methods. These calculations missed their check against measurements. ωB97M-V's barriers are 13 kJ/mol (17%) off on average for molecules in water, and order 49 of 53 clearly different pairs rightly, but its differences are about as far off as the measured ones are large. Against films' etch rates it's 27 kJ/mol (30%) off for Si, Ge and their compounds, and 44 (54%) too low for metals' oxides. It orders only 24 of 35 clear pairs of films rightly, and wrongly makes nitride faster than silica in dilute HF, and Ge slower than Si in H₂O₂.", "Water's own path also runs in such a bath, so a barrier above water's doesn't mean that this etchant slows the step."], "members": [{"member": "[B(OH)₃–F]⁻", "note": "Dissociative.", "ωB97M-V": 40.6, "PBE0-D3(BJ)": 41.1, "r²SCAN-D4": 37.5, "LC-ωPBE-D3(BJ)": 43.7, "CCSD(T)": 47.0, "ωB97M-V in C-PCM": 44.8}, {"member": "[B(OH)₂F–F]⁻", "note": "Dissociative.", "ωB97M-V": 47.3, "PBE0-D3(BJ)": 49.5, "r²SCAN-D4": 48.4, "LC-ωPBE-D3(BJ)": 57.0, "CCSD(T)": 53.0, "ωB97M-V in C-PCM": 48.7}, {"member": "[B(OH)F₂–F]⁻", "note": "Dissociative. Its record lists a doubt.", "ωB97M-V": 72.7, "PBE0-D3(BJ)": 70.2, "r²SCAN-D4": 65.7, "LC-ωPBE-D3(BJ)": 82.6, "CCSD(T)": 72.6, "ωB97M-V in C-PCM": 60.9}, {"member": "[BF₃–F]⁻", "note": "Direct.", "ωB97M-V": 119.3, "PBE0-D3(BJ)": 126.3, "r²SCAN-D4": 115.4, "LC-ωPBE-D3(BJ)": 134.4, "CCSD(T)": 117.6, "ωB97M-V in C-PCM": 107.2}], "agreement": {"margin": 4.0, "all methods": {"on_each_member's_sign": {"agree": 4, "disagree": 0}, "on_each_pair's_order": {"agree": 5, "disagree": 0, "too_close_to_tell": 1}}, "PBE0-D3(BJ) against ωB97M-V": {"on_each_member's_sign": {"agree": 4, "disagree": 0}, "on_each_pair's_order": {"agree": 6, "disagree": 0}, "mean_difference": 1.8, "mean_absolute_difference_as_percent_of_the_mean_size": 4.4, "mean_absolute_difference_in_changes_between_members_as_percent_of_their_mean_size": 11.5}, "r²SCAN-D4 against ωB97M-V": {"on_each_member's_sign": {"agree": 4, "disagree": 0}, "on_each_pair's_order": {"agree": 6, "disagree": 0}, "mean_difference": -3.22, "mean_absolute_difference_as_percent_of_the_mean_size": 5.4, "mean_absolute_difference_in_changes_between_members_as_percent_of_their_mean_size": 9.6}, "LC-ωPBE-D3(BJ) against ωB97M-V": {"on_each_member's_sign": {"agree": 4, "disagree": 0}, "on_each_pair's_order": {"agree": 6, "disagree": 0}, "mean_difference": 9.45, "mean_absolute_difference_as_percent_of_the_mean_size": 13.5, "mean_absolute_difference_in_changes_between_members_as_percent_of_their_mean_size": 13.8}, "CCSD(T) against ωB97M-V": {"on_each_member's_sign": {"agree": 4, "disagree": 0}, "on_each_pair's_order": {"agree": 6, "disagree": 0}, "mean_difference": 2.57, "mean_absolute_difference_as_percent_of_the_mean_size": 5.0, "mean_absolute_difference_in_changes_between_members_as_percent_of_their_mean_size": 11.5}, "ωB97M-V in C-PCM against ωB97M-V": {"on_each_member's_sign": {"agree": 4, "disagree": 0}, "on_each_pair's_order": {"agree": 5, "disagree": 0, "too_close_to_tell": 1}, "mean_difference": -4.57, "mean_absolute_difference_as_percent_of_the_mean_size": 10.5, "mean_absolute_difference_in_changes_between_members_as_percent_of_their_mean_size": 23.7}}}, {"quantity": "the path's highest free energy above the separate reactants at 25 °C, in kJ/mol", "methods_and_checks": ["Each cluster is a free molecule, whose name gives the bond that breaks after a dash, or as atoms 1 and 2 of its SMILES, and one step's rate isn't a film's etch rate. The functionals' values are def2-TZVPD single points by PySCF 2.15.1, in SMD water unless another continuum is named, on B3LYP-D4's structures, which a learned potential proposed, and with B3LYP-D4's vibrations. Any CCSD(T) is Psi4 1.11's DLPNO, with MP2's correction to the basis limit and ωB97M-V's solvation. The separate reactants are the cluster alone, and the etchant with its waters, each at 1 mol/L but for water, which is pure. Every method's barrier is along the path whose top is the lowest found by ωB97M-V, though it may start from a minimum beside that path, and every method's highest free energy is on that same path, which needn't be the lowest by the other methods. These calculations missed their check against measurements. ωB97M-V's barriers are 13 kJ/mol (17%) off on average for molecules in water, and order 49 of 53 clearly different pairs rightly, but its differences are about as far off as the measured ones are large. Against films' etch rates it's 27 kJ/mol (30%) off for Si, Ge and their compounds, and 44 (54%) too low for metals' oxides. It orders only 24 of 35 clear pairs of films rightly, and wrongly makes nitride faster than silica in dilute HF, and Ge slower than Si in H₂O₂.", "Water's own path also runs in such a bath, so a barrier above water's doesn't mean that this etchant slows the step."], "members": [{"member": "[B(OH)₃–F]⁻", "ωB97M-V": 27.4, "PBE0-D3(BJ)": 23.5, "r²SCAN-D4": 16.9, "LC-ωPBE-D3(BJ)": 35.4, "CCSD(T)": 31.9, "ωB97M-V in C-PCM": 7.8}, {"member": "[B(OH)₂F–F]⁻", "ωB97M-V": 46.1, "PBE0-D3(BJ)": 43.4, "r²SCAN-D4": 39.1, "LC-ωPBE-D3(BJ)": 57.0, "CCSD(T)": 49.9, "ωB97M-V in C-PCM": 29.3}, {"member": "[B(OH)F₂–F]⁻", "ωB97M-V": 72.7, "PBE0-D3(BJ)": 70.2, "r²SCAN-D4": 65.7, "LC-ωPBE-D3(BJ)": 82.6, "CCSD(T)": 72.6, "ωB97M-V in C-PCM": 58.9}, {"member": "[BF₃–F]⁻", "ωB97M-V": 119.3, "PBE0-D3(BJ)": 126.3, "r²SCAN-D4": 115.4, "LC-ωPBE-D3(BJ)": 134.4, "CCSD(T)": 117.6, "ωB97M-V in C-PCM": 107.2}], "agreement": {"margin": 4.0, "all methods": {"on_each_member's_sign": {"agree": 4, "disagree": 0}, "on_each_pair's_order": {"agree": 6, "disagree": 0}}, "PBE0-D3(BJ) against ωB97M-V": {"on_each_member's_sign": {"agree": 4, "disagree": 0}, "on_each_pair's_order": {"agree": 6, "disagree": 0}, "mean_difference": -0.525, "mean_absolute_difference_as_percent_of_the_mean_size": 6.1, "mean_absolute_difference_in_changes_between_members_as_percent_of_their_mean_size": 10.9}, "r²SCAN-D4 against ωB97M-V": {"on_each_member's_sign": {"agree": 4, "disagree": 0}, "on_each_pair's_order": {"agree": 6, "disagree": 0}, "mean_difference": -7.1, "mean_absolute_difference_as_percent_of_the_mean_size": 10.7, "mean_absolute_difference_in_changes_between_members_as_percent_of_their_mean_size": 6.5}, "LC-ωPBE-D3(BJ) against ωB97M-V": {"on_each_member's_sign": {"agree": 4, "disagree": 0}, "on_each_pair's_order": {"agree": 6, "disagree": 0}, "mean_difference": 11.0, "mean_absolute_difference_as_percent_of_the_mean_size": 16.5, "mean_absolute_difference_in_changes_between_members_as_percent_of_their_mean_size": 7.4}, "CCSD(T) against ωB97M-V": {"on_each_member's_sign": {"agree": 4, "disagree": 0}, "on_each_pair's_order": {"agree": 6, "disagree": 0}, "mean_difference": 1.62, "mean_absolute_difference_as_percent_of_the_mean_size": 3.8, "mean_absolute_difference_in_changes_between_members_as_percent_of_their_mean_size": 7.4}, "ωB97M-V in C-PCM against ωB97M-V": {"on_each_member's_sign": {"agree": 4, "disagree": 0}, "on_each_pair's_order": {"agree": 6, "disagree": 0}, "mean_difference": -15.6, "mean_absolute_difference_as_percent_of_the_mean_size": 23.5, "mean_absolute_difference_in_changes_between_members_as_percent_of_their_mean_size": 8.4}}}]}